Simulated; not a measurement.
{"formula": "Y3Ni2Ge2", "space_group": "Immm", "property": "plasma frequency and Fermi velocity", "method": {"name": "r²SCAN", "program": "The DFT code and BoltzTraP2 26.3.1", "known_error": "In our tests on 28 metals, its plasma frequencies missed the measured ones by 13% in the median and were mostly too high, most of all in the magnets Fe and FeSn, at 1.7 and 2.6 times the measured."}, "notes": ["BoltzTraP2 interpolated the bands from 5117 irreducible k-points. The sums over the Fermi surface are at 300 K, without spin–orbit coupling. The plasma frequency is Drude's, unscreened. All electrons are taken to have one mean free path λ, which isn't calculated. Correlations that make electrons heavier are left out."], "structure": {"cell": {"a": 4.128, "b": 4.101, "c": 17.007}, "sites": [["Y", "2a", 0, 0, 0], ["Y", "4j", 0.5, 0, 0.1783], ["Ni", "4i", 0, 0, 0.4329], ["Ge", "4j", 0.5, 0, 0.3598]], "relaxed_in": "r²SCAN", "starting_structure": "a guess, made by putting other elements into a known structure and scaling its cell"}, "values": {"plasma_frequency_eV": 2.76, "rms_fermi_velocity_1e5_m_per_s": 3.01, "resistivity_times_mean_free_path_1e-16_ohm_m2": 21.0, "lowest_plasma_frequency_eV": 1.92, "highest_plasma_frequency_eV": 3.54, "resistivity_times_mean_free_path_along_best_axis_1e-16_ohm_m2": 13.4, "resistivity_times_mean_free_path_along_worst_axis_1e-16_ohm_m2": 46.1}, "ground_state": {"method": "r²SCAN", "program": "dft", "energy_above_hull_meV_per_atom": 43, "magnetic_order": "none"}, "notes_on_the_results": {"notes": ["The plasma frequency is 3.54 eV along a, 2.57 along b and 1.92 along c, with a root mean square of 2.76. On their own k-mesh, these sums have 0.66 states per eV and atom at the Fermi level.", "The resistivity times λ is 13.4 × 10⁻¹⁶ Ω m² along a, 21.6 along b and 46.1 along c, with a harmonic mean of 21.0."]}, "run_times": {"this_property": ["r²SCAN single point with band energies (7 atoms, 320 k-points, bands at 98 k-points): 17 s on 4 vCPUs (AMD EPYC).", "r²SCAN single point with band energies, 10 runs (7 atoms, 320 k-points): from 10 s (bands at 282 k-points) to 30 s (bands at 1,706 k-points) on 16 vCPUs (AMD EPYC), summing to 3.1 min.", "BoltzTraP2, band interpolation and Boltzmann transport, 4 runs (7 atoms, 9 bands): from 4 s (282 irreducible k-points) to 14 s (1,734 irreducible k-points) on 4 vCPUs (AMD EPYC), summing to 27 s.", "BoltzTraP2, band interpolation and Boltzmann transport (7 atoms, 9 bands, 5,117 irreducible k-points): 2.1 min on 32 vCPUs (AMD EPYC).", "Together these used 2.0 vCPU-hours."]}}